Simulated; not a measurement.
{"property": "local vibrational modes of a defect", "host": "bixbyite In₂O₃", "formula": "In2O3", "defect": "Zr on a site of In paired with an interstitial O", "symbol": "Zr_In–O_i", "charge": "+1", "space_group_of_the_host": "Ia-3", "series": ["Local modes of an interstitial O paired with another defect, in bixbyite In₂O₃", "Local modes of Zr_In–O_i in bixbyite In₂O₃, by charge", "Local modes of Zr_In–O_i(+1) across hosts"], "method": "Every value is calculated by DFT, and not measured, in the plane-wave PAW program VASP 6.6.1, and is in the meta-GGA r²SCAN unless it's under another method's name. The cell has 80 sites, on the lattice of r²SCAN in our DFT code, with one mean-value k-point, a cutoff of 500 eV and the PAW files In_d, O_GW_new and Zr_sv_GW. Its charge has a uniform background, and its forces no correction for that. Each run began with a rough one in PBEsol, from neutral atoms, whose mismatch in charge can set off a BRMIX warning there. The form and spin that it starts from were the lowest at this charge in HSE06, in a search of many sites, shapes and spins in our DFT code, on an earlier build, in which this charge is stable for some Fermi levels. That leaves out states whose carrier spreads into the host's bands. Such a search misses a lower form in about 4% of cases. r²SCAN relaxed that start, and moved the light atom (O#1) by ±0.02 Å along three axes. The other force constants began as the perfect supercell's in r²SCAN, with guessed springs for new bonds. Those that a local mode needs were then calculated, by further moves along it, until at least 95% of it lay along calculated moves. That analysis is by our own code. To compare methods, the screened hybrid HSE06 and the GGAs PBEsol and RPBE were each set to relax the defect in that cell, and to move it there along the highest of those modes, up to three (only the highest of a degenerate set), allowing for a small change in their shape. All keep that one lattice. Each method's own would change its values. There is no dispersion term, spin–orbit coupling, temperature or zero-point expansion of the lattice.", "lab_check": "For modes of heavier atoms, r²SCAN passed a check against 45 measured lines in semiconductors, with none in an oxide. It found no mode for one. Its harmonic values of the rest were 2.0% off on average and 9% at worst, and its changes between defects in one host were 8% off, with the right sign in 269 of the 270 that were over 3%. HSE06 was about 2% off, and PBEsol and RPBE 3 to 4% too low. Over both H and heavier atoms, 45 isotope shifts were 4.6% off. Most of the measured lines were read in abstracts, reviews and tables, and no mode in a gap of the host's bands was among them.", "known_error": "In 95 defects in oxides, nitrides and other crystals with wide gaps, a cell of about twice this size changed local modes by 0.5% on average and 2.6% at most, but for one that relaxed otherwise. A 2×2×2 k-mesh changed those of about 120 defects by 0.2% on average and 3% at most. Harder PAW files at 950 eV changed 115 defects' modes by 0.5% on average and 7% at most. Moving every atom changed three defects' by at most 0.2%. A mode near a band's edge can count as local in one cell and not in another, and one can be missed if it's weakly localised, above all in a gap, or if it lies mostly on a displaced neighbour. Under 1,000 cm⁻¹ HSE06's values, which come from its forces, are now and then rough. ", "definitions": "A local mode here lies outside the perfect crystal's phonon bands (over 1% above their top, or in a gap and 2.5% clear of them), and has at least 30% of its kinetic energy on the light atoms and their neighbours. The defect's other atoms may have modes of their own, which are given apart, and only where they were calculated and lie over 2% above the bands. The point group is that of the atoms within about 3 Å of the defect, to 0.05 Å. Modes that it makes degenerate are given as one, at their mean, since the cell's shape and its k-points can split them, and can lower the point group too. Wavenumbers are harmonic unless they're called anharmonic, and are for each element's commonest isotope. Whether a mode shows in infrared absorption or Raman scattering isn't calculated. A light atom's force constants and own wavenumbers are with every other atom held, along its three principal axes, and aren't lines of a spectrum. Its quartiles are those of the wavenumbers among which its kinetic energy along that axis is shared once all atoms move. Inside the host's bands these are rough, since they rest mostly on the perfect crystal's force constants, and are no sharp lines. A small v is a vacancy.", "notes": ["The perfect host's force constants were calculated with the PAW file In_d_GW in place of In_d."], "structure_in_r²SCAN": {"shape": "One O lies between the sites, with 1 O at 1.47 Å, 1 Zr at 2.09 Å and 1 In at 2.13 Å. One Zr lies on a 6-fold site of In, with 7 O at 2.09 to 2.21 Å. Those two atoms are 2.09 Å apart. Of the host's other atoms, these have drawn apart: In–O from 2.21 to 2.99 Å.", "point_group": "C1", "atoms_Å": {"O#1": "0.000 0.000 0.000", "O#2": "1.232 -0.096 0.801", "Zr#3": "-0.234 -1.525 1.404", "In#4": "0.111 1.630 -1.367", "O#5": "-1.226 0.050 2.348"}, "largest_force_left_eV/Å": 0.007}, "electrons_in_r²SCAN": {"net_spin_μB": 0, "least_gap_within_one_spin_at_the_k_point_eV": 2.61, "energies_of_other_net_spins_above_it_unrelaxed_eV": {"2 μB": 2.65}}, "top_of_the_host's_phonon_bands_in_r²SCAN": "628 cm⁻¹, from the force constants of a perfect cell of 160 sites. Those lack the long-range field of the longest longitudinal optical waves, which may lie higher, or in a gap. Without that field a gap among the optical bands can also close, and a mode in it then isn't listed.", "local_modes": [{"r²SCAN_wavenumber_cm⁻¹": 918, "degeneracy": 1, "lies": "46% above the host's phonon bands", "motion": "It mainly stretches O#2–O#1.", "shares_of_its_kinetic_energy": {"O#2": 0.51, "O#1": 0.48}, "moves_for_a_longest_of_1": {"O#1": "-0.73 0.23 -0.61", "O#2": "0.89 0.08 0.46"}, "changes_of_bonds_with_those_moves": {"O#1–O#2": 1.94, "O#1–Zr#3": 0.52, "O#1–In#4": -0.54}, "direction_of_O#1's_move": "15° from a ⟨110⟩ direction", "isotopes_in_r²SCAN": [{"change": "¹⁸O in place of ¹⁶O at O#1", "wavenumber_cm⁻¹": 894, "shift_cm⁻¹": -24.6}, {"change": "¹⁸O in place of ¹⁶O at O#2", "wavenumber_cm⁻¹": 893, "shift_cm⁻¹": -25.8}], "by_method_cm⁻¹": {"r²SCAN": 918, "HSE06": 1006, "PBEsol": 913, "RPBE": 886, "r²SCAN on a shifted 2×2×2 k-mesh": 919}, "methods'_range_as_%_of_their_mean": 12.9}, {"r²SCAN_wavenumber_cm⁻¹": 658, "degeneracy": 1, "lies": "5% above the host's phonon bands, but so near them that the longest longitudinal optical waves, which the cell lacks, may reach it", "motion": "O#1 moves to and fro between Zr#3 and In#4, lengthening one distance as it shortens the other: an asymmetric stretch.", "shares_of_its_kinetic_energy": {"O#1": 0.47, "O#5": 0.14, "O#2": 0.08, "Zr#3": 0.03}, "moves_for_a_longest_of_1": {"O#1": "0.31 0.74 -0.59", "O#2": "-0.34 -0.17 -0.17", "Zr#3": "0.04 -0.07 0.05", "In#4": "-0.02 -0.04 0.03", "O#5": "-0.26 0.37 0.29"}, "changes_of_bonds_with_those_moves": {"O#1–O#2": -0.25, "O#1–Zr#3": 1.06, "O#1–In#4": -1.02}, "direction_of_O#1's_move": "18° from a ⟨111⟩ direction", "isotopes_in_r²SCAN": [{"change": "¹⁸O in place of ¹⁶O at O#1", "wavenumber_cm⁻¹": 643, "shift_cm⁻¹": -14.4}], "by_method_cm⁻¹": {"r²SCAN": 658, "HSE06": 664, "PBEsol": 643, "RPBE": 650, "r²SCAN on a shifted 2×2×2 k-mesh": 659}, "methods'_range_as_%_of_their_mean": 3.2}], "light_atoms_in_r²SCAN": [{"atom": "O#1", "neighbours_Å": {"O#2": 1.472, "Zr#3": 2.086, "In#4": 2.13}, "principal_axes": [{"axis": "-0.51 0.47 -0.72", "force_constant_eV/Å²": 29.8, "own_wavenumber_cm⁻¹": 712, "quartiles_cm⁻¹": [570, 660, 920]}, {"axis": "0.81 0.56 -0.21", "force_constant_eV/Å²": 16.2, "own_wavenumber_cm⁻¹": 525, "quartiles_cm⁻¹": [220, 540, 660]}, {"axis": "-0.30 0.68 0.66", "force_constant_eV/Å²": 3.49, "own_wavenumber_cm⁻¹": 244, "quartiles_cm⁻¹": [190, 200, 220]}]}], "bonds_by_method_Å": {"O#1–O#2": {"r²SCAN": 1.472, "HSE06": 1.44, "PBEsol": 1.464, "RPBE": 1.484, "r²SCAN on a shifted 2×2×2 k-mesh": 1.473}}, "host_crystal": {"primitive_cell_Å": ["5.0785 5.0785 5.0785", "5.0785 -5.0785 -5.0785", "-5.0785 5.0785 -5.0785"], "supercell_matrices": {"80 sites": [[1, 0, 1], [0, 1, 1], [-1, -1, 0]]}}, "run_times": ["r²SCAN relaxation, force constants and local modes, in VASP, in the small cell (81 atoms): 3,435 s on 16 vCPUs (Intel Xeon).", "HSE06 relaxation and displacements, in VASP, in the small cell (81 atoms): 2,891 s on 32 vCPUs (AMD EPYC).", "PBEsol relaxation and displacements, in VASP, in the small cell (81 atoms): 452 s on 16 vCPUs (AMD EPYC).", "RPBE relaxation and displacements, in VASP, in the small cell (81 atoms): 573 s on 16 vCPUs (AMD EPYC).", "r²SCAN relaxation and displacements, in VASP, in the small cell, on a 2×2×2 k-mesh (81 atoms): 883 s on 32 vCPUs (AMD EPYC).", "r²SCAN single point at another spin, in VASP, in the small cell (81 atoms): 538 s on 16 vCPUs (AMD EPYC)."]}